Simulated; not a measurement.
{"formula": "Ra4PoI5", "space_group": "Immm", "property": "orbital make-up of the electronic states", "method": {"name": "r²SCAN+rVV10, with Löwdin's projections of the states", "program": "our DFT code", "known_error": "In our tests on 61 crystals, our DFT code and VASP agreed within 0.05 eV on a centre and 1 point on a share nine times in ten, but another choice of orbitals often changes a share by 10 to 60% of itself, and typically moves a centre by 0.1 eV, or by 0.3 for an early metal's d and 0.7 for a metal's p."}, "notes": ["Our DFT code projects the states on free atoms' orbitals, made orthogonal by Löwdin's method, and our own script averages over energy, so counts and shares are approximate.", "A shell's centre is the mean energy of the middle 80% of its filled states, over all its element's atoms, and its marks are the means around their 10% and 90% points. Its count includes its share of the bonds, so a formally empty shell has one too.", "Energies are from the Fermi level, and states are counted down to −17 eV. A shell may have gaps between its marks, so its centre is a mean and needn't be a level. Weight in a distant band can pull a mark far out, and the centre too.", "Densities of states are of both spins, and are converged to about 5%, except beside narrow peaks and in dips. Those at the Fermi level are averaged over about 0.1 eV, so beside a steep edge they take in its tail.", "The rest of the states lies in shells that aren't named, such as most elements' outer s, or in no orbital, as between the atoms. Most metals' empty p shells aren't projected on, so their neighbours' counts and shares take in part of that weight.", "The empty d shell of Ra is projected on for the shares, and not for the counts.", "The d shell of Ra is wide enough to take in part of the neighbours' states, so its weight at the Fermi level can be too high.", "These states are calculated without spin–orbit coupling, which would split I 5p and Po 6p.", "The remaining notes are on the crystal's structure and ground state.", "Nearly all the compounds of Po and Ra from which the hull is built are copies of like elements' compounds, so a missing competing phase is likelier than usual."], "values": {"filled_shells": {"Po 6p": {"electrons_per_atom": 5.4, "centre_eV": -3.62, "lower_mark_eV": -4.3, "upper_mark_eV": -3.4}, "I 5p": {"electrons_per_atom": 5.8, "centre_eV": -5.16, "lower_mark_eV": -5.8, "upper_mark_eV": -4.6}}, "states_at_the_fermi_level_per_eV_per_atom": 0.35, "mean_states_per_eV_per_atom_in_ranges_from_the_fermi_level": {"−1.5 to 0 eV": 0.067, "−0.3 to 0 eV": 0.27, "0 to 0.3 eV": 0.39, "0 to 1.5 eV": 0.87}, "shares_at_the_fermi_level_percent": {"Ra 6d": 81, "I 5p": 4, "Po 6p": 1, "the rest": 15}, "states_at_the_fermi_level_per_eV_per_atom_of_its_element": {"Ra 6d": 0.7, "Po 6p": 0.031, "I 5p": 0.027}}, "structure": {"cell": {"a": 5.404, "b": 9.319, "c": 20.389}, "sites": [["Ra", "4g", 0, 0.2492, 0], ["Ra", "4i", 0, 0, 0.3169], ["Po", "2c", 0.5, 0.5, 0], ["I", "2b", 0, 0.5, 0.5], ["I", "8l", 0, 0.2401, 0.1727]], "relaxed_in": "r²SCAN+rVV10", "starting_structure": "a guess, made by putting other elements into another crystal's structure, with its cell estimated from like compounds, by learned potentials and a fit to DFT's volumes"}, "ground_state": {"method": "r²SCAN+rVV10", "program": "our DFT code", "energy_above_hull_meV_per_atom": 89, "magnetic_order": "none"}, "notes_on_the_results": {"notes": ["Within 1.5 eV of the Fermi level the density of states, per eV and atom and averaged over about 0.1 eV, is highest (1.35) at the upper end of that range. Unaveraged, it is under 0.002, as in a gap or a very light band, from about −3.22 to −0.62 eV.", "The remaining notes are on the crystal's structure and ground state.", "The crystal's relaxation began in space group C2/m with 10 atoms in the primitive cell, and ended within 0.03 Å of the higher symmetry of space group Immm."]}, "run_times": {"this_property": ["Our DFT code, r²SCAN+rVV10 single point with density of states, 2 runs (10 atoms, 245 k-points, 1,352-point k-mesh for the density of states): 4.2 to 4.5 min each on 16 vCPUs (Intel Xeon).", "Of these, the runs added for the analysis of the shells (methods run: r²SCAN+rVV10) used 67 vCPU-minutes.", "Of these, the runs added for the analysis of the Fermi level (methods run: r²SCAN+rVV10) used 72 vCPU-minutes.", "A calculation may also rest on runs that weren't added for it."]}}